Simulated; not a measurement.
{"material": "Fm-3m RbBr(100) on I-42d ZnSiAs₂(100)", "family": "junctions of semiconductors and insulators", "design": {"substrate": "ZnSiAs2", "film": "RbBr", "fit": 1}, "method": "One abrupt interface between two stoichiometric slabs in vacuum, at 0 K, with the film strained to the substrate. Indices are on the axes of each space group's standard setting. Each crystal was relaxed beforehand in r²SCAN+rVV10 in VASP. The learned potential PET-MAD ranked its faces and endings, and with D3 chose the arrangement, and but for magnetic metals and some other magnets set the film's thinning and inner displacements and each slab's far face, which DFT holds as they are. r²SCAN+rVV10 in our DFT code (PAW, 480 eV, dipole correction) relaxed up to 6 Å on each side of the interface, and the same atoms of each slab alone, for up to three pairs of endings. The values are those of the pair with the highest work of separation less the cost of its two cuts, which is the potential's less what the bare slabs gain in DFT. Band edges are those of the unstrained bulk crystals in HSE06, plus any spin–orbit shift from r²SCAN in VASP, lined up by the atoms' potentials in each slab's middle, and followed to the interface along any field there.", "check_against_measurements": {"summary": "The valence offsets were compared with published measurements on 103 pairs, whatever face was measured, and the conduction offsets on 40, many of them derived from measured gaps. They were 0.91 and 0.93 eV off (root mean square). Half of the valence offsets were within 0.38 eV, but 19 missed by over 1 eV, and the worst by 3.9 eV. Sorted afterwards, those with a face that is said to be made neutral by a partly filled plane, or with a warning of a field, did no better than predicting no change, and those with a gap of over 6 eV were about 1.2 eV off. The work and the dipole are unchecked. About a fifth of the library was added after this comparison: most of its magnets, ordered alloys and semimetals, every crystal of over 24 atoms, and those with Pr, Nd or a noble gas.", "properties": {"valence offset": {"bar": "missed, with a mean error in a change of 0.92 eV, against a bar of 0.35 and 1.76 for predicting no change", "least_change_taken_as_resolved": "0.95 eV"}, "conduction offset": {"bar": "missed, with a mean error in a change of 0.70 eV, against a bar of 0.35 and 1.42 for predicting no change", "least_change_taken_as_resolved": "0.95 eV"}}}, "warnings": ["Nothing tests how far the two crystals would react in time, or whether this interface could be grown. Other faces, endings or oxygen contents can give very different values."], "caution": "Some of these results are doubtful; see the notes after them.", "substrate": {"formula": "ZnSiAs2", "space_group": "I-42d", "lattice_lengths_A": [5.592, 5.592, 10.902], "face": "(100)", "cells_in_the_ending": 1, "outer_planes_before_relaxing": "As₂, Zn₂Si₂ at 1.4 Å, As₄ at 2.8 Å (the cut goes through a plane of As₄, and leaves it partly filled, with As₂)", "on_the_relaxed_bare_face": "each element's outermost atom lies at a depth of 0.0 Å for As, 1.5 Å for Si and 1.6 Å for Zn", "hse06_gap_eV": 1.69, "r2scan_rvv10_gap_without_spin_orbit_coupling_eV": 1.37, "spin_orbit_coupling_included": true, "bare_ionisation_energy_eV": 5.29, "bare_electron_affinity_eV": 3.59}, "film": {"formula": "RbBr", "space_group": "Fm-3m", "lattice_lengths_A": [6.857, 6.857, 6.857], "face": "(100)", "cells_in_the_ending": 1, "outer_planes_before_relaxing": "RbBr, RbBr at 3.4 Å", "on_the_relaxed_bare_face": "each element's outermost atom lies at a depth of 0.0 Å for Br and 0.0 Å for Rb", "note": "The lattice lengths are the unstrained crystal's, and the bare levels the strained film's.", "hse06_gap_eV": 5.36, "r2scan_rvv10_gap_without_spin_orbit_coupling_eV": 4.85, "spin_orbit_coupling_included": true, "bare_ionisation_energy_eV": 6.4, "bare_electron_affinity_eV": 1.04}, "fit": "5 cells of RbBr(100) on 2 of ZnSiAs₂(100), with [031] along [001], in 121.9 Å² and 188 atoms; the film is strained by +3.2% and +0.6% in the plane and −0.1% along its normal", "values": {"valence_offset_eV": -1.51, "conduction_offset_eV": 2.15, "work_of_separation_J_per_m2": 0.14, "shortest_distance_across_A": 3.46, "interface_dipole_eV": -0.4, "alignment": "straddling (type I), with the lower conduction edge in ZnSiAs₂ and the higher valence edge in ZnSiAs₂"}, "standard_errors": {}, "definitions": {"valence_offset_eV": "The film's valence edge less the substrate's.", "conduction_offset_eV": "The film's conduction edge less the substrate's.", "work_of_separation_J_per_m2": "The energy to part the interface into two relaxed slabs, with the film still strained.", "shortest_distance_across_A": "The shortest distance between an atom of the substrate and one of the film.", "interface_dipole_eV": "How far joining raises the film's levels against the substrate's, from where a common vacuum level puts them."}, "search": ["the learned potential PET-MAD, with D3's dispersion, relaxed 32 placings, and has a work of separation of 0.18 J/m² for this one", "ZnSiAs₂ ends, before relaxing and in one cell of its face, in As₂, Zn₂Si₂ at 1.4 Å, As₄ at 2.8 Å (the cut goes through a plane of As₄, and leaves it partly filled, with As₂)", "RbBr ends, before relaxing and in one cell of its face, in RbBr, RbBr at 3.4 Å"], "other_endings": [], "bonding": "shortest distance across 3.46 Å (Rb–As, the film's atom first); contacts within 1.17 times their covalent radii and 0.7 Å of both atoms' shortest: Rb–As 3.3 per nm² at 3.46–3.85 Å", "structure": {"cell_A": [[0.0, 10.902, 0.0], [-11.184, 0.0, 0.0], [0.0, 0.0, 56.0]], "symbols": "As As Zn Zn Si Si As As As As Zn Zn Si Si As As As As Zn Zn Si Si As As As As Zn Zn Si Si As As As As Zn Zn Si Si As As As As Zn Zn Si Si As As As As Zn Zn Si Si As As As As Zn Zn Si Si As As As As Zn Zn Si Si As As As As Zn Zn Si Si As As As As Zn Zn Si Si As As As As Zn Zn Si Si As As As As Zn Zn Si Si As As As As Zn Zn Si Si As As As As Zn Zn Si Si As As As As Zn Zn Si Si As As Rb Br Rb Br Rb Br Rb Br Rb Br Rb Br Rb Br Rb Br Rb Br Rb Br Rb Br Rb Br Rb Br Rb Br Rb Br Rb Br Rb Br Rb Br Rb Br Rb Br Rb Br Rb Br Rb Br Rb Br Rb Br Rb Br Rb Br Rb Br Rb Br Rb Br", "substrate_atoms": 128, "positions_from_the_learned_potential_A": [[-4.5, 0.59, 6.67], [-0.77, 9.71, 6.82], [-3.48, 6.35, 8.46], [-10.82, 2.21, 8.33], [-2.74, 10.7, 8.15], [-10.79, 8.13, 8.3], [-4.05, 9.56, 9.74], [-1.28, 6.88, 9.47], [-1.57, 1.4, 9.48], [-4.2, 4.14, 9.5], [-0.06, 0.07, 10.93], [-2.71, 8.11, 11.03], [-0.05, 5.44, 10.89], [-2.82, 2.78, 10.92], [-1.4, 4.09, 12.27], [-4.12, 1.36, 12.34], [-4.26, 6.81, 12.34], [-1.4, 9.54, 12.41], [-2.8, 5.45, 13.74], [-0.0, 2.73, 13.74], [-2.8, 10.9, 13.74], [-0.0, 8.18, 13.74], [-4.19, 9.54, 15.06], [-1.33, 6.81, 15.13], [-1.47, 1.36, 15.13], [-4.19, 4.09, 15.2], [-0.0, 10.9, 16.53], [-2.8, 8.18, 16.53], [-0.0, 5.45, 16.53], [-2.8, 2.73, 16.53], [-1.4, 4.09, 17.86], [-4.12, 1.36, 17.93], [-4.26, 6.81, 17.93], [-1.4, 9.54, 18.0], [-2.8, 5.45, 19.33], [-0.0, 2.73, 19.33], [-2.8, 10.9, 19.33], [-0.0, 8.18, 19.33], [-4.19, 9.54, 20.66], [-1.33, 6.81, 20.73], [-1.47, 1.36, 20.73], [-4.19, 4.09, 20.8], [-0.0, 10.9, 22.12], [-2.8, 8.18, 22.12], [-0.0, 5.45, 22.12], [-2.8, 2.73, 22.12], [-1.43, 4.11, 23.43], [-4.07, 1.28, 23.53], [-4.25, 6.86, 23.52], [-1.38, 9.53, 23.59], [-2.75, 5.54, 24.92], [-0.08, 2.64, 24.76], [-2.71, 10.84, 24.99], [-11.16, 8.23, 24.95], [-4.19, 9.58, 26.4], [-1.21, 6.84, 26.38], [-1.48, 1.42, 26.37], [-4.33, 4.08, 26.06], [-4.91, 0.9, 27.44], [-3.16, 7.62, 27.52], [-5.64, 5.23, 27.65], [-3.19, 2.65, 27.51], [-2.02, 4.21, 28.99], [-3.9, 6.0, 29.16], [-10.1, 0.59, 6.67], [-6.36, 9.71, 6.82], [-9.07, 6.35, 8.46], [-5.23, 2.21, 8.33], [-8.33, 10.7, 8.15], [-5.19, 8.13, 8.3], [-9.64, 9.56, 9.74], [-6.87, 6.88, 9.47], [-7.16, 1.4, 9.48], [-9.79, 4.14, 9.5], [-5.65, 0.07, 10.93], [-8.3, 8.11, 11.03], [-5.64, 5.44, 10.89], [-8.41, 2.78, 10.92], [-6.99, 4.09, 12.27], [-9.72, 1.36, 12.34], [-9.86, 6.81, 12.34], [-6.99, 9.54, 12.41], [-8.39, 5.45, 13.74], [-5.59, 2.73, 13.74], [-8.39, 10.9, 13.74], [-5.59, 8.18, 13.74], [-9.79, 9.54, 15.06], [-6.92, 6.81, 15.13], [-7.06, 1.36, 15.13], [-9.79, 4.09, 15.2], [-5.59, 10.9, 16.53], [-8.39, 8.18, 16.53], [-5.59, 5.45, 16.53], [-8.39, 2.73, 16.53], [-6.99, 4.09, 17.86], [-9.72, 1.36, 17.93], [-9.86, 6.81, 17.93], [-6.99, 9.54, 18.0], [-8.39, 5.45, 19.33], [-5.59, 2.73, 19.33], [-8.39, 10.9, 19.33], [-5.59, 8.18, 19.33], [-9.79, 9.54, 20.66], [-6.92, 6.81, 20.73], [-7.06, 1.36, 20.73], [-9.79, 4.09, 20.8], [-5.59, 10.9, 22.12], [-8.39, 8.18, 22.12], [-5.59, 5.45, 22.12], [-8.39, 2.73, 22.12], [-7.03, 4.11, 23.43], [-9.67, 1.28, 23.53], [-9.85, 6.86, 23.52], [-6.97, 9.53, 23.59], [-8.36, 5.53, 24.92], [-5.67, 2.64, 24.76], [-8.31, 10.85, 24.99], [-5.56, 8.24, 24.94], [-9.78, 9.58, 26.39], [-6.81, 6.85, 26.35], [-7.07, 1.42, 26.38], [-9.92, 4.07, 26.09], [-10.51, 0.89, 27.44], [-8.72, 7.66, 27.51], [-0.05, 5.21, 27.68], [-8.77, 2.63, 27.54], [-7.58, 4.23, 28.98], [-9.44, 6.01, 29.12], [-4.7, 1.27, 49.33], [-1.35, 2.35, 49.33], [-1.36, 2.36, 45.92], [-4.7, 1.27, 45.91], [-4.7, 1.27, 42.49], [-1.35, 2.36, 42.49], [-1.35, 2.36, 39.06], [-4.7, 1.27, 39.06], [-4.7, 1.27, 35.53], [-1.37, 2.36, 35.64], [-1.36, 2.43, 32.16], [-4.71, 1.27, 32.06], [-9.18, 3.45, 49.33], [-5.82, 4.53, 49.33], [-5.83, 4.55, 45.92], [-9.17, 3.45, 45.91], [-9.18, 3.45, 42.49], [-5.82, 4.54, 42.49], [-5.82, 4.54, 39.06], [-9.18, 3.45, 39.06], [-9.19, 3.45, 35.63], [-5.83, 4.54, 35.62], [-5.78, 4.58, 32.14], [-9.24, 3.42, 32.3], [-6.94, 7.81, 49.33], [-3.58, 8.89, 49.33], [-3.6, 8.91, 45.92], [-6.93, 7.81, 45.91], [-6.94, 7.81, 42.49], [-3.58, 8.9, 42.49], [-3.58, 8.9, 39.06], [-6.94, 7.81, 39.06], [-6.91, 7.81, 35.58], [-3.58, 8.92, 35.61], [-3.57, 8.86, 32.1], [-6.92, 7.85, 32.14], [-0.23, 9.99, 49.33], [-8.06, 0.17, 49.33], [-8.07, 0.18, 45.92], [-0.22, 9.99, 45.91], [-0.23, 9.99, 42.49], [-8.06, 0.18, 42.49], [-8.06, 0.18, 39.06], [-0.23, 9.99, 39.06], [-0.23, 10.0, 35.54], [-8.06, 0.18, 35.62], [-8.06, 0.21, 32.16], [-0.23, 10.03, 32.05], [-2.47, 5.63, 49.33], [-10.29, 6.71, 49.33], [-10.31, 6.73, 45.92], [-2.46, 5.63, 45.91], [-2.47, 5.63, 42.49], [-10.29, 6.72, 42.49], [-10.29, 6.72, 39.06], [-2.47, 5.63, 39.06], [-2.47, 5.63, 35.72], [-10.27, 6.75, 35.72], [-10.27, 6.75, 32.36], [-2.34, 5.71, 32.48]], "relaxed_positions_A": [[-4.5, 0.59, 6.67], [-0.77, 9.71, 6.82], [-3.48, 6.35, 8.46], [-10.82, 2.21, 8.33], [-2.74, 10.7, 8.15], [-10.79, 8.13, 8.3], [-4.05, 9.56, 9.74], [-1.28, 6.88, 9.47], [-1.57, 1.4, 9.48], [-4.2, 4.14, 9.5], [-0.06, 0.07, 10.93], [-2.71, 8.11, 11.03], [-0.05, 5.44, 10.89], [-2.82, 2.78, 10.92], [-1.4, 4.09, 12.27], [-4.12, 1.36, 12.34], [-4.26, 6.81, 12.34], [-1.4, 9.54, 12.41], [-2.8, 5.45, 13.74], [0.0, 2.73, 13.74], [-2.8, 10.9, 13.74], [0.0, 8.18, 13.74], [-4.19, 9.54, 15.06], [-1.33, 6.81, 15.13], [-1.47, 1.36, 15.13], [-4.19, 4.09, 15.2], [0.0, 10.9, 16.53], [-2.8, 8.18, 16.53], [0.0, 5.45, 16.53], [-2.8, 2.73, 16.53], [-1.4, 4.09, 17.86], [-4.12, 1.36, 17.93], [-4.26, 6.81, 17.93], [-1.4, 9.54, 18.0], [-2.8, 5.45, 19.33], [0.0, 2.73, 19.33], [-2.8, 10.9, 19.33], [0.0, 8.18, 19.33], [-4.19, 9.54, 20.66], [-1.33, 6.81, 20.73], [-1.47, 1.36, 20.73], [-4.19, 4.09, 20.8], [0.0, 10.9, 22.12], [-2.8, 8.18, 22.12], [0.0, 5.45, 22.12], [-2.8, 2.73, 22.12], [-1.43, 4.11, 23.43], [-4.06, 1.28, 23.53], [-4.26, 6.86, 23.53], [-1.38, 9.52, 23.6], [-2.76, 5.52, 24.93], [-0.1, 2.62, 24.77], [-2.71, 10.84, 24.99], [-11.16, 8.24, 24.96], [-4.19, 9.58, 26.4], [-1.23, 6.84, 26.37], [-1.48, 1.4, 26.38], [-4.33, 4.06, 26.07], [-4.9, 0.9, 27.47], [-3.17, 7.63, 27.52], [-5.64, 5.24, 27.63], [-3.18, 2.64, 27.52], [-2.03, 4.24, 28.98], [-3.89, 5.99, 29.15], [-10.1, 0.59, 6.67], [-6.36, 9.71, 6.82], [-9.07, 6.35, 8.46], [-5.23, 2.21, 8.33], [-8.33, 10.7, 8.15], [-5.19, 8.13, 8.3], [-9.64, 9.56, 9.74], [-6.87, 6.88, 9.47], [-7.16, 1.4, 9.48], [-9.79, 4.14, 9.5], [-5.65, 0.07, 10.93], [-8.3, 8.11, 11.03], [-5.64, 5.44, 10.89], [-8.41, 2.78, 10.92], [-6.99, 4.09, 12.27], [-9.72, 1.36, 12.34], [-9.86, 6.81, 12.34], [-6.99, 9.54, 12.41], [-8.39, 5.45, 13.74], [-5.59, 2.73, 13.74], [-8.39, 10.9, 13.74], [-5.59, 8.18, 13.74], [-9.79, 9.54, 15.06], [-6.92, 6.81, 15.13], [-7.06, 1.36, 15.13], [-9.79, 4.09, 15.2], [-5.59, 10.9, 16.53], [-8.39, 8.18, 16.53], [-5.59, 5.45, 16.53], [-8.39, 2.73, 16.53], [-6.99, 4.09, 17.86], [-9.72, 1.36, 17.93], [-9.86, 6.81, 17.93], [-6.99, 9.54, 18.0], [-8.39, 5.45, 19.33], [-5.59, 2.73, 19.33], [-8.39, 10.9, 19.33], [-5.59, 8.18, 19.33], [-9.79, 9.54, 20.66], [-6.92, 6.81, 20.73], [-7.06, 1.36, 20.73], [-9.79, 4.09, 20.8], [-5.59, 10.9, 22.12], [-8.39, 8.18, 22.12], [-5.59, 5.45, 22.12], [-8.39, 2.73, 22.12], [-7.03, 4.11, 23.43], [-9.66, 1.28, 23.53], [-9.85, 6.86, 23.53], [-6.97, 9.53, 23.59], [-8.36, 5.52, 24.94], [-5.69, 2.62, 24.76], [-8.3, 10.85, 24.99], [-5.56, 8.24, 24.95], [-9.77, 9.59, 26.39], [-6.82, 6.85, 26.35], [-7.07, 1.4, 26.4], [-9.92, 4.05, 26.1], [-10.51, 0.88, 27.46], [-8.74, 7.67, 27.52], [-0.05, 5.23, 27.66], [-8.77, 2.62, 27.56], [-7.6, 4.26, 28.98], [-9.45, 6.01, 29.11], [-4.7, 1.27, 49.29], [-1.35, 2.36, 49.29], [-1.36, 2.37, 45.88], [-4.69, 1.27, 45.88], [-4.7, 1.27, 42.45], [-1.35, 2.36, 42.45], [-1.35, 2.36, 39.03], [-4.7, 1.27, 39.03], [-4.71, 1.28, 35.54], [-1.37, 2.35, 35.6], [-1.35, 2.41, 32.2], [-4.71, 1.27, 31.97], [-9.17, 3.45, 49.29], [-5.82, 4.54, 49.29], [-5.83, 4.55, 45.88], [-9.17, 3.45, 45.88], [-9.17, 3.45, 42.45], [-5.82, 4.54, 42.45], [-5.82, 4.54, 39.03], [-9.17, 3.45, 39.03], [-9.19, 3.45, 35.63], [-5.83, 4.54, 35.59], [-5.78, 4.57, 32.2], [-9.22, 3.42, 32.24], [-6.94, 7.81, 49.29], [-3.58, 8.9, 49.29], [-3.59, 8.91, 45.88], [-6.93, 7.81, 45.88], [-6.94, 7.82, 42.45], [-3.58, 8.91, 42.45], [-3.58, 8.91, 39.03], [-6.94, 7.82, 39.03], [-6.91, 7.82, 35.58], [-3.58, 8.93, 35.57], [-3.57, 8.88, 32.16], [-6.91, 7.84, 32.08], [-0.23, 9.99, 49.29], [-8.06, 0.18, 49.29], [-8.07, 0.19, 45.88], [-0.22, 9.99, 45.88], [-0.23, 10.0, 42.45], [-8.06, 0.18, 42.45], [-8.06, 0.18, 39.03], [-0.23, 10.0, 39.03], [-0.23, 10.01, 35.55], [-8.05, 0.17, 35.57], [-8.06, 0.21, 32.17], [-0.22, 10.03, 32.02], [-2.46, 5.63, 49.29], [-10.29, 6.72, 49.29], [-10.3, 6.73, 45.88], [-2.46, 5.63, 45.88], [-2.46, 5.63, 42.45], [-10.29, 6.72, 42.45], [-10.29, 6.72, 39.03], [-2.46, 5.63, 39.03], [-2.46, 5.64, 35.71], [-10.26, 6.75, 35.69], [-10.27, 6.76, 32.39], [-2.35, 5.7, 32.44]], "largest_force_eV_per_A": 0.03}, "notes_on_the_results": {"known_limit": "Our DFT code often warns that a k-mesh, which is shifted off Γ, lacks the crystal's symmetry. For 107 bulk crystals with that warning, the HSE06 gaps were within 0.1 eV of VASP's. Its effect on the slabs is untested. ", "warnings": ["ZnSiAs₂'s bare levels, and so the dipole, are those of its partly filled plane, and may be far from a real surface's. So may the line-up, where the crystals hardly bond."]}, "run_times": ["structure search with the learned potential PET-MAD and D3 (188 atoms): 420 s on 16 vCPUs (AMD EPYC).", "r²SCAN+rVV10 potentials and edges of a bulk crystal in our DFT code, 2 runs (2 to 8 atoms): 4 to 8 s each on 16 vCPUs (AMD EPYC).", "HSE06 band edges of a bulk crystal in our DFT code, 2 runs (2 to 8 atoms): 5 to 18 s each on 16 vCPUs (AMD EPYC, Intel Xeon).", "r²SCAN+rVV10 relaxation of a slab in our DFT code, 3 runs (60 to 188 atoms): 31 to 372 s each on 16 vCPUs (Intel Xeon).", "r²SCAN+rVV10 single point of a slab in our DFT code, 3 runs (60 to 188 atoms): 30 to 240 s each on 16 vCPUs (Intel Xeon)."]}